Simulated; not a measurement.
{"reaction": "PtF6 + CH3CH2OH → Pt(CH3CH2O)F5 + HF", "what": "Protolysis in the gas: the CH3CH2O of CH3CH2OH takes the place of F on Pt, and that leaves with its H.", "about": "One reaction of two uncharged molecules in the gas. The first is a precursor for atomic layer or chemical vapour deposition, a fragment of one or the product of its earlier exchanges, and the other a co-reactant, etchant, by-product or radical that it may meet. Such reactions run where doses overlap, and are only analogues of those on a surface. The reaction was listed by rule, so the same pair may react faster in another way, and its molecules may never have been made. Each is taken as a monomer, though some, such as BH3 and many of Al's, dimerise. Formulas show which atoms are joined, and no multiple bonds.", "method": {"program": "PySCF 2.15.1, in Gaussian basis sets with density fitting. Elements beyond Kr have scalar-relativistic core potentials, and lighter ones no relativity.", "search": "The learned potential OrbMol-v2 searched each molecule's shapes, conformers and spins. It sought the path from random guesses with the bonds half made, and by drawing the free molecules together, and followed each saddle down on both sides. Isomers of one complex are taken to interconvert freely.", "structures": "The lowest few forms of each molecule and the lowest path's saddles were relaxed in ωB97X-D3(BJ), in def2-TZVP with def2-SVP on C and H. So were that path's intermediates, and the reactants' complex and the deepest one where the potential binds them by over 34 kJ/mol, in one whole spin. That functional also gave the harmonic vibrations (by finite differences), the dipoles, the Mayer bond orders and the Hirshfeld charges, whose free atoms are spherical, spin-restricted Hartree–Fock ones.", "energies": "Single points on those structures in def2-TZVPD, with no counterpoise correction. ωB97M-V is the main method, and each molecule has the spin that is lowest in it. Open shells are unrestricted, and so is a singlet saddle, pair's complex or molecule with a partly filled d shell, where ωB97X-D3(BJ) finds that lower. Those states were tested for stability only in that functional, from which the others start. The d⁰ molecules of Cr, Ru and Os were tested too, unless a doubt says otherwise, but are taken as open shells only where all four functionals prefer that by 8 kJ/mol or more, since exact exchange favours it. Other singlet molecules are restricted and untested. r²SCAN has no exact exchange, and usually puts barriers too low. Spin–orbit coupling is left out, but for the levels of free O, OH and halogen atoms, which are from separate first-order PBE0 runs in our DFT code.", "thermal_terms": "Ideal gases at 1 bar, of rigid rotors with unscaled harmonic vibrations, each in one conformer. The entropy of modes under about 100 cm⁻¹ is damped by Grimme's formula. All the methods share these terms.", "rates": "Transition-state theory from the free reactants over each saddle, with Eckart's tunnelling. That is in series with their meeting, as hard spheres 5 Å across, and with the products' parting, by detailed balance with such a meeting (or for a single product, with its falling apart at kT/h). They're forward rates, in the limit of high pressure, with any complex in a steady state. An error of 10 kJ/mol changes one eightfold at 300 °C. The shared entropies' error can be tenfold too, and isn't in the spread."}, "known_errors": ["Against measurements on small molecules, ωB97M-V missed three of our five marks. Its reaction enthalpies are off by 7 kJ/mol on average (8%) in 27 cases with no transition metal, which passed, and by 20 (24%) in 14 with one, which missed. Its 16 rates of abstraction are off threefold on average, which passed. Its 12 other rates are off twentyfold, and their changes between like cases by 106%, which missed. The worst are its only two of transition metals: Ti(NMe2)4 with NH3 is ten million times too slow, for no known reason, and Fe(CO)4 with H2, which changes spin, 20,000 times too fast. Its 20 activation energies are off by 7 kJ/mol (42%), which missed. In that order CCSD(T), which lacks that Ti case, is off by 6%, 16%, elevenfold, eightfold and 21%. Four more cases have no calculated rate. Nearly all the rates are of silanes and germanes, and none is of Mo, W, Ru, Rh or Ir, nor of an exchange between centres, a silylation, an addition to an oxo or a transfer of O.", "In 47 random cases with a rate, most of them small, a separate search from other random starts gave one over ten times higher in 1 (2%), by 300,000 times, and over ten times lower in 2.", "DFT refines only the potential's lowest saddle for a stage, unless that fails. "], "molecules": {"PtF6": {"spin": "triplet", "other_spins_over_it_kJ_mol": {"singlet, as one determinant that mixes spins (⟨S²⟩ is 1.00 in ωB97M-V), so the pure spin's gap can be twice this": {"ωB97M-V": 18.5, "PW6B95-D3(BJ)": 15.6, "PBE0-D3(BJ)": 16.4, "r²SCAN-D4": 15.9}}, "reacting_bonds": ["Pt–F 1.82 Å, order 0.93"], "charges_e": ["Pt +1.05"], "dipole_D": 0.0, "symmetry_number": 24}, "CH3CH2OH": {"spin": "singlet", "reacting_bonds": ["H–O 0.96 Å, order 0.98"], "dipole_D": 1.66, "symmetry_number": 1}, "Pt(CH3CH2O)F5": {"spin": "triplet", "other_spins_over_it_kJ_mol": {"singlet, as one determinant that mixes spins (⟨S²⟩ is 1.01 in ωB97M-V), so the pure spin's gap can be twice this": {"ωB97M-V": 2.5, "PW6B95-D3(BJ)": 3.7, "PBE0-D3(BJ)": 4.3, "r²SCAN-D4": 7.9}}, "reacting_bonds": ["Pt–O 1.99 Å, order 0.62"], "charges_e": ["Pt +0.91"], "dipole_D": 7.81, "symmetry_number": 1}, "HF": {"spin": "singlet", "reacting_bonds": ["H–F 0.93 Å, order 0.97"], "dipole_D": 1.9, "symmetry_number": 1}}, "reaction_enthalpy_at_298_K_kJ_mol": {"ωB97M-V": -172.3, "PW6B95-D3(BJ)": -162.0, "PBE0-D3(BJ)": -154.6, "r²SCAN-D4": -132.0, "range": "40.3 kJ/mol, 26% of their mean size", "signs": "agree"}, "of_which_zero_point_kJ_mol": -14.2, "reaction_entropy_at_298_K_J_mol_K": -1.1, "ωB97M-V_reaction_free_energy_at_1_bar_kJ_mol": {"100 °C": -171.5, "200 °C": -171.1, "300 °C": -170.9, "400 °C": -170.8}, "paths": [{"whole_spin": "triplet", "tries": 240, "path": "The lowest found. A lower one may exist.", "stages": [{"saddle_between": "the reactants' complex and an intermediate that of the reacting bonds has only the old Pt–F and the new H–F, by descents on the potential, whose saddle is like this one", "imaginary_mode_cm-1": "176i", "enthalpy_over_the_free_reactants_at_298_K_kJ_mol": {"ωB97M-V": -76.3, "PW6B95-D3(BJ)": -57.8, "PBE0-D3(BJ)": -44.4, "r²SCAN-D4": -13.3, "range": "63.0 kJ/mol, 131% of their mean size", "signs": "agree"}, "of_which_zero_point_kJ_mol": -13.4, "entropy_at_298_K_J_mol_K": -103.7, "parting": ["Pt–F 2.13 Å, order 0.31", "H–O 3.34 Å, order 0.00"], "forming": ["Pt–O 3.65 Å, order 0.03", "H–F 0.95 Å, order 0.89"], "charge_on_the_first_reactants_atoms_e": -0.26, "spin_on_them": 1.0, "structure_Å": "Pt 0.00 0.00 0.00; F -1.23 -0.66 -1.23; F -1.14 -0.58 1.37; F 1.18 0.67 1.27; F -1.12 1.80 0.22; F 0.94 -1.60 -0.08; F 1.07 0.65 -1.37; C -1.52 1.94 -5.02; H -0.92 1.52 -5.84; H -1.55 3.03 -5.14; H -2.54 1.55 -5.11; C -0.91 1.57 -3.67; H -0.83 0.47 -3.54; H 0.14 1.90 -3.57; O -1.59 2.04 -2.58; H -1.90 1.58 0.71"}, {"saddle_between": "an intermediate that of the reacting bonds has only the old Pt–F and the new H–F and the products' complex, by descents in DFT", "imaginary_mode_cm-1": "122i", "enthalpy_over_the_free_reactants_at_298_K_kJ_mol": {"ωB97M-V": -64.4, "PW6B95-D3(BJ)": -48.2, "PBE0-D3(BJ)": -32.0, "r²SCAN-D4": -5.5, "range": "58.9 kJ/mol, 157% of their mean size", "signs": "agree"}, "of_which_zero_point_kJ_mol": -9.4, "entropy_at_298_K_J_mol_K": -123.8, "parting": ["Pt–F 2.37 Å, order 0.22", "H–O 3.35 Å, order 0.00"], "forming": ["Pt–O 2.78 Å, order 0.12", "H–F 0.95 Å, order 0.89"], "charge_on_the_first_reactants_atoms_e": -0.27, "spin_on_them": 0.99, "structure_Å": "Pt 0.00 0.00 0.00; F 1.26 0.21 1.34; F 0.48 -1.82 -0.23; F 1.30 0.45 -1.26; F -1.28 -0.54 1.24; F -1.50 -1.13 -1.44; F -0.46 1.78 0.29; C -1.31 3.21 -3.59; H -0.63 3.91 -4.09; H -1.91 2.69 -4.35; H -2.00 3.80 -2.95; C -0.53 2.22 -2.74; H 0.20 1.63 -3.35; H 0.12 2.71 -1.99; O -1.29 1.29 -2.09; H -1.05 -1.94 -1.25"}], "lowest_complexes_found": [{"what": "the products' complex", "enthalpy_over_the_free_reactants_at_298_K_kJ_mol": {"ωB97M-V": -202.2, "PW6B95-D3(BJ)": -188.5, "PBE0-D3(BJ)": -180.9, "r²SCAN-D4": -159.0, "range": "43.2 kJ/mol, 24% of their mean size", "signs": "agree"}, "entropy_at_298_K_J_mol_K": -121.7, "parting": ["Pt–F 3.52 Å, order 0.04", "H–O 2.71 Å, order 0.00"], "forming": ["Pt–O 2.00 Å, order 0.60", "H–F 0.94 Å, order 0.92"], "charge_on_the_first_reactants_atoms_e": -0.44, "spin_on_them": 1.08}, {"what": "the reactants' complex", "enthalpy_over_the_free_reactants_at_298_K_kJ_mol": {"ωB97M-V": -177.4, "PW6B95-D3(BJ)": -155.3, "PBE0-D3(BJ)": -151.8, "r²SCAN-D4": -115.4, "range": "62.0 kJ/mol, 41% of their mean size", "signs": "agree"}, "entropy_at_298_K_J_mol_K": -134.2, "parting": ["Pt–F 2.02 Å, order 0.44", "H–O 1.18 Å, order 0.56"], "forming": ["Pt–O 3.70 Å, order 0.00", "H–F 1.18 Å, order 0.46"], "charge_on_the_first_reactants_atoms_e": -0.48, "spin_on_them": 1.01}, {"what": "an intermediate that of the reacting bonds has only the old Pt–F and the new H–F", "enthalpy_over_the_free_reactants_at_298_K_kJ_mol": {"ωB97M-V": -74.3, "PW6B95-D3(BJ)": -56.9, "PBE0-D3(BJ)": -42.8, "r²SCAN-D4": -12.9, "range": "61.4 kJ/mol, 131% of their mean size", "signs": "agree"}, "entropy_at_298_K_J_mol_K": -97.0, "parting": ["Pt–F 2.14 Å, order 0.32", "H–O 3.58 Å, order 0.00"], "forming": ["Pt–O 3.53 Å, order 0.03", "H–F 0.95 Å, order 0.89"], "charge_on_the_first_reactants_atoms_e": -0.25, "spin_on_them": 1.0}]}], "rates": {"°C": [100, 200, 300, 400], "log10_rate_constant_cm3_per_molecule_and_s": {"ωB97M-V": [-9.5, -9.4, -9.4, -9.3], "PW6B95-D3(BJ)": [-9.5, -9.4, -9.4, -9.5], "PBE0-D3(BJ)": [-9.5, -9.7, -10.0, -10.3], "r²SCAN-D4": [-12.3, -12.3, -12.3, -12.3], "range": [2.8, 2.9, 2.9, 3.0]}, "ωB97M-V_log10_chance_per_collision": [0.0, 0.0, 0.0, 0.0], "ωB97M-V_limited_at_300_°C_by": "the reactants' meeting, so this is only a ceiling, and the need to line up can make the real rate far lower", "ωB97M-V_tunnelling_factor_at_the_highest_saddle": [1.0, 1.0, 1.0, 1.0]}, "doubts": ["An open 5d shell has strong spin–orbit coupling, which is left out, and can move these energies by tens of kJ/mol.", "Some of these results are doubtful; see the notes after them."], "notes_on_the_results": {"doubts": ["Its highest saddle lies below the free reactants in electronic energy, where transition-state theory overstates the rate. No barrier was sought on the way into the complex before it."]}, "run_times": ["search over shapes, conformers and spins, with the learned potential OrbMol-v2, 4 runs (2 to 14 atoms): 12 to 82 s each on 4 vCPUs (AMD EPYC, Intel Xeon).", "ωB97X-D3(BJ) relaxations and vibrations, and single points in four functionals, in PySCF (7 atoms): 4,288 s on 16 vCPUs (AMD EPYC).", "ωB97X-D3(BJ) relaxations and vibrations, and single points in four functionals, in PySCF, 2 runs (2 to 9 atoms): 10 to 112 s each on 4 vCPUs (AMD EPYC, Intel Xeon).", "ωB97X-D3(BJ) relaxations and vibrations, and single points in four functionals, in PySCF (14 atoms): 6,785 s on 8 vCPUs (AMD EPYC).", "search for a reaction's path, with the learned potential OrbMol-v2, 2 runs (16 atoms): 663 to 705 s each on 16 vCPUs (AMD EPYC).", "ωB97X-D3(BJ) saddle search and vibrations, and single points in four functionals, in PySCF, 2 runs (16 atoms): 3,191 to 6,523 s each on 16 vCPUs (AMD EPYC).", "ωB97X-D3(BJ) relaxation of a complex, its vibrations, and single points in four functionals, in PySCF, 3 runs (16 atoms): 2,962 to 4,011 s each on 16 vCPUs (Intel Xeon)."]}